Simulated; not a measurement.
{"formula": "YPTe", "space_group": "Pnma", "property": "Bader charges", "method": {"name": "r²SCAN, with Bader's analysis of the density", "program": "our DFT code", "known_error": "In our tests on over 100 crystals, our DFT code's and VASP's mean charges of an element differed by 0.01 e in the median, and by about 0.3 e at most, in perchlorates, where our DFT code's match a calculation with all the electrons."}, "notes": ["A Bader charge is not an oxidation state: in a salt it's usually smaller, and in an alloy it also counts how the atoms share the space.", "Our own script averages the atoms' charges, and gives any maximum of the density on a bond between two like atoms of a non-metal or metalloid to those atoms.", "The values leave out spin–orbit coupling."], "caution": "The crystal's structure or ground state is in some doubt; see the notes after the results.", "values": {"mean_charges_e": {"Y": 1.81, "P": -0.65, "Te": -1.15}, "mean_basin_volumes_Å3": {"Y": 15.6, "P": 23.6, "Te": 35.6}}, "structure": {"cell": {"a": 5.775, "b": 5.69, "c": 18.205}, "sites": [["Y", "4c", 0.0149, 0.25, 0.1196], ["Y", "4c", 0.4864, 0.25, 0.8686], ["P", "8d", 0.1912, 0.0487, 0.5035], ["Te", "4c", 0.0139, 0.25, 0.3113], ["Te", "4c", 0.4884, 0.25, 0.6829]], "relaxed_in": "r²SCAN", "starting_structure": "a guess, made by putting other elements into another crystal's structure, and relaxing or resizing it with learned potentials"}, "ground_state": {"method": "r²SCAN", "program": "our DFT code", "energy_above_hull_meV_per_atom": 67, "magnetic_order": "none"}, "notes_on_the_results": {"notes": ["The remaining notes are on the crystal's structure and ground state.", "In r²SCAN, a gap as narrow as this crystal's is often half the real one, or less."]}, "run_times": {"this_property": ["Our DFT code, r²SCAN single point with Bader charges (24 atoms, 80 k-points): 17 s on 16 vCPUs (AMD EPYC)."]}}